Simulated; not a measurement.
{"series": "Pairs of a vacancy of O with a defect on a site of Hf in polar orthorhombic HfO2, at the charge -2", "what_changes": "the partner", "about": "These values are gathered from the members' own records, and the series may have further members that aren't given here. A pair of members is compared in the methods that have both. The methods disagree on it if two put it in opposite orders, each by more than any stated margin, and it's otherwise too close to tell if one is within that margin. Signs are counted likewise. A percentage is null where the mean size is within the margin. Agreement between methods doesn't show that they're right.", "quantities": [{"quantity": "the relaxation volume with the Fermi level tied to the valence band's edge, in Å³", "methods_and_checks": ["Plane-wave PAW DFT, from supercells' stresses, with each method on its own lattice. Against measurements, and as a share of their mean size, HSE06 missed the volumes of 12 dopants in Si, Ge, GaAs and diamond by 20% on average, the pressure shifts of 16 levels in Si, Ge, GaAs and InP by 19%, and the traceless dipoles of 6 defects in Si and diamond by 26%, with every clear sign right. Most of those levels' shifts are largely the band's own. No other host was checked, and so no oxide or nitride."], "members": [{"member": "Mg on a site of Hf", "HSE06": -0.8, "DD-r²SCAN": -0.7, "r²SCAN": -0.9}, {"member": "Sr on a site of Hf", "HSE06": 11.0, "DD-r²SCAN": 11.1, "r²SCAN": 11.0}, {"member": "a vacancy of Hf", "HSE06": 6.2, "DD-r²SCAN": 6.1, "r²SCAN": 5.9}], "agreement": {"margin": 0.7, "all methods": {"on_each_member's_sign": {"agree": 2, "disagree": 0, "too_close_to_tell": 1}, "on_each_pair's_order": {"agree": 3, "disagree": 0}}, "DD-r²SCAN against HSE06": {"on_each_member's_sign": {"agree": 2, "disagree": 0, "too_close_to_tell": 1}, "on_each_pair's_order": {"agree": 3, "disagree": 0}, "mean_difference": 0.0333, "mean_absolute_difference_as_percent_of_the_mean_size": 1.7, "mean_absolute_difference_in_changes_between_members_as_percent_of_their_mean_size": 1.7}, "r²SCAN against HSE06": {"on_each_member's_sign": {"agree": 3, "disagree": 0}, "on_each_pair's_order": {"agree": 3, "disagree": 0}, "mean_difference": -0.133, "mean_absolute_difference_as_percent_of_the_mean_size": 2.2, "mean_absolute_difference_in_changes_between_members_as_percent_of_their_mean_size": 2.5}}}]}